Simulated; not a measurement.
{"formula": "ZrNiCu", "space_group": "Cmcm", "property": "Bader charges", "method": {"name": "r²SCAN, with Bader's analysis of the density", "program": "our DFT code", "known_error": "In our tests on over 100 crystals, our DFT code's and VASP's mean charges of an element differed by 0.01 e in the median, and by about 0.3 e at most, in perchlorates, where our DFT code's match a calculation with all the electrons."}, "notes": ["A Bader charge is not an oxidation state: in a salt it's usually smaller, and in an alloy it also counts how the atoms share the space.", "Our own script averages the atoms' charges, and gives any maximum of the density on a bond between two like atoms of a non-metal or metalloid to those atoms.", "Electrons between the atoms, as in an electride, count as an atom's unless the density has a maximum there."], "values": {"mean_charges_e": {"Zr": 1.53, "Ni": -1.09, "Cu": -0.45}, "mean_basin_volumes_Å3": {"Zr": 14.1, "Ni": 16.0, "Cu": 14.1}}, "structure": {"cell": {"a": 4.023, "b": 8.819, "c": 4.981}, "sites": [["Zr", "4c", 0, 0.2975, 0.25], ["Ni", "4c", 0, 0.5978, 0.25], ["Cu", "4a", 0, 0, 0]], "relaxed_in": "r²SCAN", "starting_structure": "a guess, made by putting other elements into another crystal's structure, and relaxing or resizing it with learned potentials"}, "ground_state": {"method": "r²SCAN", "program": "our DFT code", "energy_above_hull_meV_per_atom": 0, "magnetic_order": "none"}, "run_times": {"this_property": ["Our DFT code, r²SCAN single point with Bader charges (6 atoms, 960 k-points): 31 s on 4 vCPUs (AMD EPYC)."]}}